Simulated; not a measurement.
{"formula": "Cs2LiLaAt6", "space_group": "Fm-3m", "property": "effective masses", "method": {"name": "r²SCAN+rVV10 without spin–orbit coupling or phonons, as the bare bands' conductivity masses, averaged over each edge's carriers at 300 K", "program": "The DFT code and BoltzTraP2 26.3.1"}, "notes": ["The distance to the next band is the least at one k-point, among the states within 0.1 eV of the edge.", "A density-of-states mass gives the effective density of states at 300 K, and can lie under the conductivity mass where a band isn't parabolic.", "Spin–orbit coupling on its heavy atoms can change the masses markedly.", "Spin–orbit coupling splits a degenerate valence top, and in our tests on nine cubic crystals made the holes' density-of-states mass 1.8 times lighter.", "Values are capped at 50 mₑ. A heavier mass is only rough, and the interpolation's noise can make it far too light.", "Coordinates of k are in the reciprocal axes of the conventional cell.", "The remaining notes are on the crystal's structure and ground state.", "Nearly all the compounds of At from which the hull is built are copies of like elements' compounds, so a missing competing phase is likelier than usual.", "Spin–orbit coupling, left out unless a result names it, is strong in At. In our r²SCAN tests it raised four astatides' formation energies by 0.2 eV per At atom, lowered KAtF₄'s by as much, and narrowed the astatides' gaps by up to 0.9 eV.", "The gap in r²SCAN+rVV10 is typically 20 to 30% too narrow, by our tests.", "With spin–orbit coupling a gap in r²SCAN+rVV10 is usually too narrow, so it needn't be nearer the real one than the gap without."], "caution": "Some of these results are doubtful; see the notes after them.", "structure": {"cell": {"a": 12.412}, "sites": [["Cs", "8c", 0.25, 0.25, 0.25], ["Li", "4a", 0, 0, 0], ["La", "4b", 0.5, 0.5, 0.5], ["At", "24e", 0.2416, 0, 0]], "relaxed_in": "r²SCAN+rVV10", "starting_structure": "a guess, made by putting other elements into another crystal's structure, with its cell estimated from like compounds, by learned potentials and a fit to DFT's volumes"}, "values": {"electron_mass_mₑ": "over 50", "electron_density_of_states_mass_mₑ": 30, "effective_density_of_conduction_states_at_300_K_per_cm3": 4.2e+21, "conduction_bottom_at": "Γ", "distance_to_the_next_conduction_band_eV": 0.04, "hole_mass_mₑ": 1.1, "hole_density_of_states_mass_mₑ": 4.3, "effective_density_of_valence_states_at_300_K_per_cm3": 2.2e+20, "valence_top_at": "Γ", "distance_to_the_next_valence_band_eV": 0.0}, "ground_state": {"method": "r²SCAN+rVV10", "program": "dft", "energy_above_hull_meV_per_atom": 23, "magnetic_order": "none"}, "notes_on_the_results": {"notes": ["Electrons, whose edge lies at Γ: 120 mₑ in all directions. Their density-of-states mass, with all bands and valleys, is 30.1 mₑ. At the edge's own wavevector, the next band lies 0.05 eV higher. Among the states within 0.1 eV of the edge, that vertical distance falls to about 0.04 eV.", "Three bands meet at the valence top, to within 5 meV.", "With spin–orbit coupling the conduction bottom is at a point near k = (0.21, 0, 0), so the electrons' masses may differ from these."], "on_the_method": {"known_error": "We have no test on bands as narrow as its electrons', whose masses depend strongly on the functional, and whose real carriers often hop as small polarons."}}, "run_times": {"this_property": ["r²SCAN+rVV10 single point with band energies (10 atoms, 3×3×3 k-mesh, bands at 10 k-points): 39 s on 4 vCPUs (Intel Xeon).", "r²SCAN+rVV10 single point with band energies, 5 runs (10 atoms, 3×3×3 k-mesh): from 16 s (bands at 36 k-points) to 1.7 min (bands at 320 k-points) on 16 vCPUs (Intel Xeon), summing to 4.3 min.", "BoltzTraP2, band interpolation and Boltzmann transport (10 atoms, 17 bands, 253 irreducible k-points): 9 s on 4 vCPUs (AMD EPYC).", "Together these used 72 vCPU-minutes."]}}